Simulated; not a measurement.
{"series": "Competing phases: a (hkl) superlattice of rutile TiO₂ and GeO₂, with 2 and 2 planes of cations in turn, stress-free", "what_changes": "the layers' plane", "about": "These values are gathered from the members' own records, and the series may have further members that aren't given here. A pair of members is compared in the methods that have both. The methods disagree on it if two put it in opposite orders, each by more than any stated margin, and it's otherwise too close to tell if one is within that margin. Signs are counted likewise. A percentage is null where the mean size is within the margin. Agreement between methods doesn't show that they're right.", "quantities": [{"quantity": "its energy over the compounds into which it could split, in meV per formula unit", "methods_and_checks": ["DFT in VASP at 0 K, in small ordered cells, from structures that the learned potential PET-MAD proposed. Each functional has its own relaxations, but for HSE06, which is on the r²SCAN+rVV10 structures. For such cells it has no check against measurements."], "members": [{"member": "(001)", "r²SCAN+rVV10": 123.4, "PBEsol": 123.2, "LDA": 131.1, "HSE06": 124.7}, {"member": "(100)", "r²SCAN+rVV10": 10.0, "PBEsol": -0.5, "LDA": 0.6, "HSE06": 14.0}, {"member": "(101)", "r²SCAN+rVV10": 61.7, "PBEsol": 54.5, "LDA": 60.1, "HSE06": 62.6}, {"member": "(110)", "r²SCAN+rVV10": 35.3, "PBEsol": 21.9, "LDA": 24.4, "HSE06": 35.9}], "agreement": {"margin": 1.5, "all methods": {"on_each_member's_sign": {"agree": 3, "disagree": 0, "too_close_to_tell": 1}, "on_each_pair's_order": {"agree": 6, "disagree": 0}}, "PBEsol against r²SCAN+rVV10": {"on_each_member's_sign": {"agree": 3, "disagree": 0, "too_close_to_tell": 1}, "on_each_pair's_order": {"agree": 6, "disagree": 0}, "mean_difference": -7.83, "mean_absolute_difference_as_percent_of_the_mean_size": 13.6, "mean_absolute_difference_in_changes_between_members_as_percent_of_their_mean_size": 11.7}, "LDA against r²SCAN+rVV10": {"on_each_member's_sign": {"agree": 3, "disagree": 0, "too_close_to_tell": 1}, "on_each_pair's_order": {"agree": 6, "disagree": 0}, "mean_difference": -3.55, "mean_absolute_difference_as_percent_of_the_mean_size": 12.8, "mean_absolute_difference_in_changes_between_members_as_percent_of_their_mean_size": 17.3}, "HSE06 against r²SCAN+rVV10": {"on_each_member's_sign": {"agree": 4, "disagree": 0}, "on_each_pair's_order": {"agree": 6, "disagree": 0}, "mean_difference": 1.7, "mean_absolute_difference_as_percent_of_the_mean_size": 3.0, "mean_absolute_difference_in_changes_between_members_as_percent_of_their_mean_size": 2.9}}}]}